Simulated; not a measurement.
{"subject": "Diffusion of Cl along the Σ5 (310)[001] symmetric tilt boundary of Mo (bcc)", "series": ["Solutes and the host's own atoms diffusing along the Σ5 (310)[001] symmetric tilt boundary of Mo (bcc), in which the moving element changes", "Diffusion of Cl along grain boundaries of Mo (bcc), in which the boundary changes", "Diffusion of Cl along the Σ5 (310)[001] symmetric tilt boundary of metals, in which the host changes"], "method": "Plane-wave PAW r²SCAN in our DFT code, at a cutoff of 450 eV, with no spin–orbit coupling, zero-point energy, tunnelling or entropy. The periodic cell has 130 sites and one defect, 9.3 Å from its images. Its size is fixed, as are the atoms at its second boundary, 13.2 Å away. The perfect crystal's cell has 128 sites, and meshes that are about as dense. A learned potential proposed the defect's forms and the hops between them, some of several atoms at once, within about 4.5 Å of the boundary. An optimiser of ours then relaxed on r²SCAN's forces the forms that might be lowest, and the forms and saddles of the lowest routes, aiming at 0.03 eV/Å, on 5 k-points and with a Gaussian smearing of 0.25 eV. Those runs had no spin. Hops in which atoms pass from site to site in a ring round the cell were left out. Each relaxed hop was traced from end to end, in steps that move no atom by more than about 1 Å, so a short one may have no points but its ends and its top. No frequencies were calculated. Each energy is a single point on 26 k-points, with a search for lower electronic states, extrapolated from a smearing of 0.15 eV. There the program solves a few k-points and interpolates to the rest, and the search's trials take a coarser mesh. The other methods are such single points on r²SCAN's deciding structures, on 26 k-points, scaled to their own volume of Mo: PBEsol (390 eV, lengths × 0.9932) and RPBE (390 eV, lengths × 1.008). Lengths, charges and moments are r²SCAN's. A route is a chain of hops that carries Cl on without end, at least partly along the named direction, and its migration barrier is its highest point over that defect's lowest form. A guest and its vacancy or extra atom travel together, within about half the cell's width, so routes on which they part are left out. Each activation energy counts from the lowest state in its own cell, so where the boundary binds the mover it can have a higher one than the crystal and still carry more. An activation energy adds the cost of forming that defect from the lowest state of Cl in the same cell, with the host's atoms taken from or given to the perfect crystal.", "known_errors": "In random cases without a gap, a second search, twice as hard and on another potential, changed the easiest direction's value by 0.03 eV on average (2% of the mean value), and by over 0.1 eV in 4 of 32, and the other direction's by 0.02 eV on average (1% of the mean value), and by over 0.1 eV in 3 of 32. In tests, mostly of metals' grain boundaries, a new search in a cell of about twice the area changed the easiest direction's value by 0.15 eV on average (8% of the mean value), and by over 0.1 eV in 7 of 12, and the other direction's by 0.13 eV on average (6% of the mean value), and by over 0.1 eV in 3 of 11. One ordered boundary or interface at 0 K isn't a real one, which is more disordered and has many routes.", "lab_check": "This sort missed its lab check, of activation energies in metals. Differences between guests in one metal were off by 0.41 eV, or 148% of their measured size. Differences between metals' self-diffusion were off by 0.50 eV, or 54% of their measured size. Most guests' measurements are of the triple product, which includes segregation, and were compared with the route's top over the guest in the perfect crystal. The median of three of our higher-energy boundaries stood for a polycrystal. Each was taken in its easiest direction, though a real polycrystal needs the harder ones too.", "clean_boundary": {"method": "r²SCAN", "crystal": "bcc", "sigma": 5, "disorientation_deg": 36.87, "energy_J_m2": 1.835, "excess_volume_A": 0.24, "work_of_separation_J_m2": 4.91, "roomiest_hole_radius_A": 2.19, "roomiest_hole_radius_in_the_bulk_A": 1.76, "repeat_in_coincidence_cells": 1, "found_by": "A search of 1,734 trials on interatomic potentials, ranked by the learned PET-MAD, varied the grains' slide, the boundary's number of atoms and its repeat, at the crystal's composition. r²SCAN relaxed the lowest candidates, and this is the lowest of those that ended soundly, or the simplest that ties with it."}, "in_the_perfect_crystal": [{"defect": "Cl on a site", "searched": {"PET-MAD": {"starts": 5, "forms": 1}, "r²SCAN": {"forms": 1}}, "forms": [{"form": "A", "Cl": {"neighbours_A": {"Mo": [2.49, 2.49, 2.49, 2.49]}, "next_atom_beyond_those_A": 2.77, "Voronoi_volume_A3": 15.7, "from_the_nearest_Mo_site_A": 0.47, "Bader_charge_e": -0.8}, "over_the_lowest_form_eV": {"r²SCAN": 0.0}}], "lowest_form_over_the_lowest_state_of_Cl_here_eV": {"r²SCAN": 0.0, "PBEsol": 0.0, "RPBE": 0.0}}, {"defect": "Cl in place of Mo, with one Mo vacancy", "not_calculated": "The learned potential put this defect's forms, and any routes that it found, over 1 eV above another's."}, {"defect": "Cl as an interstitial, or on a site beside an interstitial Mo atom", "searched": {"PET-MAD": {"starts": 42, "forms": 2, "paths": 99}, "r²SCAN": {"forms": 2, "paths": 4, "further_tops_looked_at": 4}}, "forms": [{"form": "A", "Cl": {"neighbours_A": {"Mo": [2.17, 2.17, 2.17, 2.17]}, "next_atom_beyond_those_A": 2.86, "Voronoi_volume_A3": 12.3, "from_the_nearest_Mo_site_A": 1.76, "Bader_charge_e": -0.99}, "over_the_lowest_form_eV": {"r²SCAN": 0.0}}], "lowest_form_over_the_lowest_state_of_Cl_here_eV": {"r²SCAN": 2.98, "PBEsol": 3.1, "RPBE": 2.92}, "main_hops": [{"hop": 1, "between_forms": ["A", "A"], "atoms_that_move_A": [["Cl", 1.11]], "Cl_at_the_top": {"neighbours_A": {"Mo": [2.15, 2.15, 2.17, 2.38, 2.4]}, "next_atom_beyond_those_A": 2.9, "Voronoi_volume_A3": 12.5, "Bader_charge_e": -0.99}, "top_over_its_two_ends_eV": {"r²SCAN": [0.09, 0.09]}, "top_over_the_lowest_form_eV": {"r²SCAN": 0.09}}], "lowest_route_in_any_direction": {"hops_in_a_repeat": 3, "repeat_A": 2.74, "highest_hop": 1, "migration_barrier_eV": {"r²SCAN": 0.09, "PBEsol": 0.06, "RPBE": 0.08}}}], "at_the_boundary": [{"defect": "Cl on a site", "searched": {"PET-MAD": {"starts": 21, "forms": 7}, "r²SCAN": {"forms": 3}}, "forms": [{"form": "A", "Cl": {"height_A": 0.8, "neighbours_A": {"Mo": [2.46, 2.46, 2.51, 2.53, 2.58, 2.59]}, "next_atom_beyond_those_A": 3.28, "Voronoi_volume_A3": 16.5, "from_the_nearest_Mo_site_A": 0.91, "Bader_charge_e": -0.83}, "over_the_lowest_form_eV": {"r²SCAN": 0.0}}], "lowest_form_over_the_lowest_state_of_Cl_here_eV": {"r²SCAN": 0.0, "PBEsol": 0.0, "RPBE": 0.0}}, {"defect": "Cl in place of Mo, with one Mo vacancy", "not_calculated": "The learned potential put this defect's forms, and any routes that it found, over 1 eV above another's."}, {"defect": "Cl as an interstitial, or on a site beside an interstitial Mo atom", "searched": {"PET-MAD": {"starts": 148, "forms": 39, "paths": 32}, "r²SCAN": {"forms": 3, "paths": 3}}, "forms": [{"form": "A", "Cl": {"height_A": 0.0, "neighbours_A": {"Mo": [2.36, 2.37, 2.38, 2.38, 2.42, 2.42, 2.9, 2.9]}, "next_atom_beyond_those_A": 3.61, "Voronoi_volume_A3": 13.1, "from_the_nearest_Mo_site_A": 2.07, "Bader_charge_e": -1.0}, "over_the_lowest_form_eV": {"r²SCAN": 0.0}}, {"form": "B", "Cl": {"height_A": 0.98, "neighbours_A": {"Mo": [2.34, 2.4, 2.41, 2.44, 2.49, 2.54, 2.74]}, "next_atom_beyond_those_A": 3.2, "Voronoi_volume_A3": 14.0, "from_the_nearest_Mo_site_A": 1.44, "Bader_charge_e": -0.95}, "host_atoms_well_off_their_sites": 1, "over_the_lowest_form_eV": {"r²SCAN": 0.34}}], "lowest_form_over_the_lowest_state_of_Cl_here_eV": {"r²SCAN": 0.16, "PBEsol": 0.07, "RPBE": 0.2}, "main_hops": [{"hop": 1, "between_forms": ["A", "B"], "atoms_that_move_A": [["Cl", 3.0], ["Mo", 1.1]], "Cl_at_the_top": {"height_A": 0.53, "neighbours_A": {"Mo": [2.23, 2.27, 2.3, 2.39]}, "next_atom_beyond_those_A": 2.75, "Voronoi_volume_A3": 13.7, "Bader_charge_e": -0.96}, "top_over_its_two_ends_eV": {"r²SCAN": [1.02, 0.67]}, "top_over_the_lowest_form_eV": {"r²SCAN": 1.02}}], "lowest_route_along_[001]": {"hops_in_a_repeat": 3, "repeat_A": {"[001]": 1.58, "[1-30]": 4.98}, "highest_hop": 1, "migration_barrier_eV": {"r²SCAN": 1.02, "PBEsol": 0.92, "RPBE": 0.87}}, "lowest_route_along_[1-30]": {"hops_in_a_repeat": 3, "repeat_A": {"[001]": 1.58, "[1-30]": 4.98}, "highest_hop": 1, "migration_barrier_eV": {"r²SCAN": 1.02, "PBEsol": 0.92, "RPBE": 0.87}}}], "result": {"in the perfect crystal": {"carried_in_r²SCAN_by": "Cl as an interstitial, or on a site beside an interstitial Mo atom", "activation_energy_eV": {"r²SCAN": 3.07, "PBEsol": 3.16, "RPBE": 2.99}}, "along [001]": {"carried_in_r²SCAN_by": "Cl as an interstitial, or on a site beside an interstitial Mo atom", "activation_energy_eV": {"r²SCAN": 1.18, "PBEsol": 0.99, "RPBE": 1.07}}, "along [1-30]": {"carried_in_r²SCAN_by": "Cl as an interstitial, or on a site beside an interstitial Mo atom", "activation_energy_eV": {"r²SCAN": 1.18, "PBEsol": 0.99, "RPBE": 1.07}}, "segregation_energy_eV_negative_if_bound": {"r²SCAN": -1.8, "PBEsol": -1.55, "RPBE": -1.55}, "easiest_top_over_the_lowest_state_in_the_perfect_crystal_eV": {"r²SCAN": -0.62, "PBEsol": -0.57, "RPBE": -0.47}, "easiest_direction_less_the_perfect_crystal_eV": {"r²SCAN": -1.89, "PBEsol": -2.18, "RPBE": -1.92}, "agreement": "The methods agree on the sign. In r²SCAN, PBEsol and RPBE the activation energy is lower along the boundary. They span 0.29 eV, or 13% of the largest.", "with_the_segregation_energy_counted": {"about": "That difference plus the segregation energy is the change in the activation energy of the flux of Cl, while it's dilute and in equilibrium with the perfect crystal. A strongly bound one soon fills its sites, and then gains less.", "easiest_direction_less_the_perfect_crystal_eV": {"r²SCAN": -3.69, "PBEsol": -3.73, "RPBE": -3.47}, "agreement": "The methods agree on the sign. In r²SCAN, PBEsol and RPBE that flux has a lower activation energy along the boundary. They span 0.26 eV, or 7% of the largest."}, "second_code": "On the same structures and the relaxations' k-points, r²SCAN gives the easiest route a migration barrier of 1.01 eV in our DFT code and 1.02 eV in VASP, 0% apart.", "log10_rates": {"about": "The common logarithm of (kT/h) exp(−E/kT), per second, with that activation energy as E. The prefactor is assumed, and entropies and correlation are left out, so it may be off by a few powers of ten.", "at_100_C": {"easiest direction": {"r²SCAN": -3.0, "PBEsol": -0.5, "RPBE": -1.6, "spread": 2.5}, "perfect crystal": {"r²SCAN": -28.6, "PBEsol": -29.8, "RPBE": -27.5, "spread": 2.3}}, "at_400_C": {"easiest direction": {"r²SCAN": 4.3, "PBEsol": 5.7, "RPBE": 5.1, "spread": 1.4}, "perfect crystal": {"r²SCAN": -9.8, "PBEsol": -10.5, "RPBE": -9.2, "spread": 1.3}}}}, "structures": {"of": "Cl as an interstitial, or on a site beside an interstitial Mo atom, at the boundary, relaxed in r²SCAN", "cell_A": [[7.8769, 4.9818, 0.0], [-7.8769, 4.9818, 0.0], [0.0, 0.0, 26.3914]], "boundary_at_z_A": 13.2, "symbols": "Mo Mo Mo Mo Mo Mo Mo Mo Mo Mo Mo Mo Mo Mo Mo Mo Mo Mo Mo Mo Mo Mo Mo Mo Mo Mo Mo Mo Mo Mo Mo Mo Mo Mo Mo Mo Mo Mo Mo Mo Mo Mo Mo Mo Mo Mo Mo Mo Mo Mo Mo Mo Mo Mo Mo Mo Mo Mo Mo Mo Mo Mo Mo Mo Mo Mo Mo Mo Mo Mo Mo Mo Mo Mo Mo Mo Mo Mo Mo Mo Mo Mo Mo Mo Mo Mo Mo Mo Mo Mo Mo Mo Mo Mo Mo Mo Mo Mo Mo Mo Mo Mo Mo Mo Mo Mo Mo Mo Mo Mo Mo Mo Mo Mo Mo Mo Mo Mo Mo Mo Mo Mo Mo Mo Mo Mo Mo Mo Mo Mo Cl", "lowest_form_A": [[-3.15, 9.43, 0.0], [-3.57, 6.48, 1.19], [-2.73, 6.48, 25.2], [0.0, 9.43, 0.0], [-0.42, 6.48, 1.19], [0.42, 6.48, 25.2], [1.58, 4.44, 0.0], [1.15, 1.5, 1.19], [2.0, 1.5, 25.2], [3.15, 9.43, 0.0], [2.73, 6.48, 1.19], [3.57, 6.48, 25.2], [6.3, 9.43, 0.0], [5.88, 6.48, 1.19], [6.72, 6.48, 25.2], [-1.9, 8.48, 2.1], [-1.92, 5.47, 3.1], [-3.49, 7.48, 4.1], [-1.91, 9.46, 5.08], [-1.92, 6.48, 6.06], [-3.49, 8.48, 7.07], [-3.49, 5.48, 8.04], [-1.92, 7.47, 9.04], [-0.37, 9.46, 10.04], [-3.46, 6.45, 11.0], [-2.04, 8.44, 12.0], [-1.51, 5.57, 13.22], [-1.15, 8.46, 14.42], [-2.79, 6.48, 15.38], [-2.81, 9.47, 16.34], [-1.23, 7.47, 17.36], [-2.8, 5.48, 18.34], [-2.8, 8.48, 19.33], [-1.24, 6.48, 20.33], [-1.24, 9.46, 21.32], [-2.81, 7.48, 22.3], [-4.38, 5.47, 23.3], [-1.26, 8.48, 24.29], [1.26, 8.48, 2.1], [1.23, 5.47, 3.1], [-0.34, 7.48, 4.1], [1.24, 9.46, 5.07], [1.24, 6.48, 6.07], [-0.34, 8.47, 7.07], [-0.34, 5.48, 8.06], [1.23, 7.47, 9.04], [2.8, 9.47, 10.06], [-0.32, 6.49, 11.05], [1.12, 8.47, 12.0], [1.58, 5.55, 13.2], [2.03, 8.46, 14.39], [0.35, 6.48, 15.35], [0.35, 9.47, 16.33], [1.92, 7.48, 17.35], [0.35, 5.49, 18.34], [0.34, 8.48, 19.32], [1.92, 6.48, 20.32], [1.92, 9.46, 21.32], [0.34, 7.48, 22.29], [-1.23, 5.47, 23.3], [1.89, 8.48, 24.3], [2.83, 3.5, 2.1], [2.81, 0.49, 3.09], [1.24, 2.5, 4.1], [2.81, 4.48, 5.08], [2.81, 1.49, 6.06], [1.23, 3.49, 7.07], [1.23, 0.49, 8.03], [2.82, 2.49, 9.02], [4.38, 4.5, 10.05], [1.22, 1.44, 10.89], [2.79, 3.56, 11.94], [3.52, 0.53, 13.34], [3.6, 3.54, 14.44], [1.93, 1.45, 15.51], [1.92, 4.51, 16.36], [3.5, 2.49, 17.36], [1.92, 0.49, 18.36], [1.92, 3.49, 19.32], [3.49, 1.49, 20.33], [3.49, 4.49, 21.32], [1.91, 2.5, 22.3], [0.34, 0.49, 23.3], [3.47, 3.5, 24.29], [4.41, 8.48, 2.1], [4.38, 5.47, 3.1], [2.81, 7.48, 4.1], [4.39, 9.46, 5.08], [4.38, 6.48, 6.06], [2.81, 8.47, 7.08], [2.81, 5.49, 8.06], [4.38, 7.47, 9.04], [5.96, 9.47, 10.05], [2.8, 6.48, 11.05], [4.3, 8.46, 11.98], [4.66, 5.57, 13.18], [5.2, 8.44, 14.39], [3.48, 6.49, 15.34], [3.52, 9.46, 16.35], [5.07, 7.47, 17.35], [3.5, 5.48, 18.33], [3.49, 8.47, 19.32], [5.06, 6.48, 20.33], [5.07, 9.46, 21.32], [3.49, 7.48, 22.3], [1.92, 5.47, 23.3], [5.05, 8.48, 24.29], [7.56, 8.48, 2.1], [7.54, 5.47, 3.09], [5.96, 7.48, 4.1], [7.54, 9.47, 5.08], [7.54, 6.48, 6.07], [5.95, 8.48, 7.07], [5.96, 5.48, 8.05], [7.53, 7.47, 9.03], [9.1, 9.49, 10.04], [5.95, 6.48, 11.02], [7.43, 8.52, 11.95], [7.52, 5.51, 13.05], [8.24, 8.54, 14.46], [6.61, 6.45, 15.4], [6.65, 9.48, 16.34], [8.22, 7.48, 17.37], [6.65, 5.48, 18.35], [6.64, 8.48, 19.33], [8.21, 6.48, 20.33], [8.22, 9.46, 21.32], [6.64, 7.48, 22.3], [5.07, 5.47, 23.3], [8.2, 8.48, 24.29], [1.58, 1.88, 13.2]], "top_of_the_easiest_route_A": [[-3.15, 9.43, 0.0], [-3.57, 6.48, 1.19], [-2.73, 6.48, 25.2], [0.0, 9.43, 0.0], [-0.42, 6.48, 1.19], [0.42, 6.48, 25.2], [1.58, 4.44, 0.0], [1.15, 1.5, 1.19], [2.0, 1.5, 25.2], [3.15, 9.43, 0.0], [2.73, 6.48, 1.19], [3.57, 6.48, 25.2], [6.3, 9.43, 0.0], [5.88, 6.48, 1.19], [6.72, 6.48, 25.2], [-1.89, 8.46, 2.1], [-1.9, 5.44, 3.09], [-3.46, 7.45, 4.09], [-1.88, 9.43, 5.07], [-1.88, 6.43, 6.07], [-3.45, 8.41, 7.03], [-3.45, 5.43, 8.06], [-1.84, 7.38, 9.04], [-0.26, 9.39, 10.03], [-3.38, 6.36, 11.04], [-1.86, 8.43, 11.98], [-1.57, 5.67, 13.26], [-1.2, 8.55, 14.42], [-2.89, 6.57, 15.35], [-2.86, 9.55, 16.33], [-1.28, 7.54, 17.36], [-2.86, 5.55, 18.34], [-2.85, 8.53, 19.32], [-1.28, 6.52, 20.33], [-1.27, 9.5, 21.32], [-2.84, 7.51, 22.3], [-4.4, 5.49, 23.3], [-1.27, 8.49, 24.3], [1.27, 8.47, 2.1], [1.25, 5.45, 3.09], [-0.31, 7.45, 4.1], [1.27, 9.43, 5.08], [1.27, 6.43, 6.07], [-0.3, 8.41, 7.06], [-0.3, 5.41, 8.07], [1.28, 7.41, 9.06], [2.84, 9.41, 10.06], [-0.26, 6.34, 11.06], [1.16, 8.39, 12.02], [1.73, 5.76, 13.31], [1.93, 8.54, 14.44], [0.28, 6.56, 15.36], [0.28, 9.56, 16.36], [1.87, 7.54, 17.35], [0.3, 5.55, 18.35], [0.3, 8.53, 19.33], [1.88, 6.52, 20.33], [1.88, 9.5, 21.32], [0.31, 7.51, 22.3], [-1.25, 5.49, 23.3], [1.88, 8.49, 24.29], [2.84, 3.48, 2.1], [2.82, 0.46, 3.09], [1.26, 2.47, 4.1], [2.84, 4.44, 5.07], [2.85, 1.44, 6.07], [1.27, 3.43, 7.07], [1.28, 0.45, 8.06], [2.88, 2.43, 9.04], [4.51, 4.44, 9.89], [1.34, 1.41, 11.01], [3.3, 3.56, 11.82], [3.18, 0.58, 13.22], [3.49, 3.55, 14.45], [1.85, 1.56, 15.38], [1.87, 4.57, 16.38], [3.44, 2.56, 17.36], [1.87, 0.56, 18.33], [1.87, 3.54, 19.33], [3.45, 1.54, 20.33], [3.46, 4.52, 21.32], [1.88, 2.53, 22.3], [0.32, 0.51, 23.3], [3.46, 3.51, 24.29], [4.42, 8.47, 2.1], [4.4, 5.45, 3.09], [2.84, 7.45, 4.1], [4.42, 9.43, 5.08], [4.42, 6.43, 6.06], [2.84, 8.42, 7.07], [2.83, 5.42, 8.03], [4.41, 7.42, 9.03], [5.96, 9.38, 10.07], [2.87, 6.35, 10.97], [4.13, 8.31, 12.11], [4.86, 5.67, 13.25], [5.06, 8.59, 14.46], [3.43, 6.56, 15.32], [3.43, 9.56, 16.36], [5.01, 7.53, 17.36], [3.45, 5.55, 18.33], [3.45, 8.53, 19.33], [5.02, 6.52, 20.33], [5.03, 9.5, 21.32], [3.46, 7.51, 22.3], [1.9, 5.49, 23.3], [5.03, 8.49, 24.3], [7.57, 8.47, 2.1], [7.55, 5.45, 3.09], [5.99, 7.45, 4.1], [7.57, 9.43, 5.08], [7.58, 6.43, 6.08], [6.0, 8.42, 7.08], [6.02, 5.43, 8.01], [7.58, 7.42, 9.08], [9.16, 9.39, 10.04], [5.99, 6.32, 10.96], [6.92, 8.27, 12.18], [7.91, 5.51, 13.27], [8.11, 8.6, 14.62], [6.56, 6.54, 15.34], [6.56, 9.59, 16.41], [8.16, 7.53, 17.38], [6.6, 5.55, 18.33], [6.6, 8.53, 19.34], [8.17, 6.52, 20.33], [8.19, 9.5, 21.32], [6.61, 7.51, 22.3], [5.05, 5.49, 23.3], [8.18, 8.49, 24.3], [1.29, 3.13, 12.67]]}, "run_times": ["search for forms and paths on the learned potential PET-MAD, 14 runs (127 to 131 atoms): 2 to 2,077 s each on 8 vCPUs (AMD EPYC, Intel Xeon).", "search for forms and paths on the learned potential PET-MAD, 2 runs (129 to 131 atoms): 762 to 3,606 s each on 16 vCPUs (AMD EPYC, Intel Xeon).", "r²SCAN relaxations of forms, paths and saddles in our DFT code, 17 runs (128 to 131 atoms): 185 to 3,141 s each on 8 vCPUs (AMD EPYC, AMD EPYC 9755, Intel Xeon).", "r²SCAN single point, with a search for lower electronic states, in our DFT code, 9 runs (128 to 131 atoms): 265 to 1,378 s each on 16 vCPUs (AMD EPYC, Intel Xeon).", "PBEsol stresses of the perfect crystal, for its lattice, in our DFT code (1 atoms): 5 s on 16 vCPUs (AMD EPYC).", "PBEsol single point, with a search for lower electronic states, in our DFT code, 6 runs (128 to 131 atoms): 278 to 973 s each on 16 vCPUs (Intel Xeon).", "RPBE stresses of the perfect crystal, for its lattice, in our DFT code (1 atoms): 4 s on 16 vCPUs (AMD EPYC).", "RPBE single point, with a search for lower electronic states, in our DFT code, 6 runs (128 to 131 atoms): 209 to 1,318 s each on 16 vCPUs (AMD EPYC, Intel Xeon, Intel Xeon 6975P-C).", "PBEsol single point, with a search for lower electronic states, in our DFT code, 2 runs (128 to 130 atoms): 24 to 27 s each on one H200.", "RPBE single point, with a search for lower electronic states, in our DFT code (130 atoms): 22 s on one H100.", "RPBE single point, with a search for lower electronic states, in our DFT code (128 atoms): 18 s on one H200."]}